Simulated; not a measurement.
{"property": "segregation of a dopant, solute or vacancy to a planar fault", "host": "AlN", "host_structure": "zinc-blende", "fault": "intrinsic stacking fault on (1 1 1)", "guest": "Tl on a site of Al, neutral", "series": ["Guests on sites of Al at the intrinsic stacking fault on (1 1 1) in zinc-blende AlN"], "definition": "A segregation energy is that of the cell with the guest at a site, less that with it at the reference, 12.9 Å from the fault's middle. A negative one means that the fault binds the guest. The record is for this charge alone, which needn't be the stable one.", "method": "r²SCAN in VASP 6.6.1, with plane waves and PAW, in a fixed periodic cell of 264 sites, in which the faults lie 28 Å apart and the guest 10.7 Å from its images. The learned potential PET-MAD, which knows no charge, relaxed 24 starts, with the guest or its neighbours pushed off each site. r²SCAN relaxed every atom, from each ideal site, shaken and without symmetry. It took the PAW files N, Al and Tl_d, and our own optimiser moved the atoms. Any Bader charges are critic2's, on VASP's grid, and any moments are within the PAW spheres. The plane waves had a cutoff of 500 eV, with Gaussian smearing of 0.01 eV, and energies are taken to zero width. The k-mesh was 2×2×1, shifted off Γ. Each final structure was run with and without spin, unless it had closed shells and a gap of over 0.4 eV, and the lower state kept. HSE06 and PBEsol repeated the main sites as single points on r²SCAN's structures, at 500 and 500 eV. The structures were scaled by 1.002 for PBEsol, which brings the pure host to that functional's own volume. HSE06 began from r²SCAN's spin, at the one k-point (¼, ¼, ¼) and with a coarser grid for the orbitals, and its energies add r²SCAN's change from those to its own mesh and grid. There is no spin–orbit coupling, and no vibration or temperature. Neighbours are listed out to 2.31 Å, or to 1.22 times the nearest one's distance if that is more. The clean fault's and the perfect crystal's values are from smaller cells, with their own meshes and cutoffs.", "known_errors": "No segregation energy has been checked against a measurement. Wider or longer cells moved ten guests' energies by 0.003 eV (3%) on average, and at most by 0.019. A search with about three times the starts, and harder shakes, changed one of 32 cases drawn at random by over 0.01 eV: an interstitial H, by 0.08. None of those guests had a lone pair. Any checks and tests that are quoted were made in another program, our DFT code, on like cells. On 33 cases in semiconductors, the two programs' segregation energies differed on average by 0.005 eV (2%) in r²SCAN and 0.004 (2%) in HSE06, and at most by 0.04 of 1.5 eV.", "segregation_energy_on_the_site_nearest_the_fault's_middle_eV": {"r2SCAN": 0.268, "HSE06": 0.261, "PBEsol": 0.256}, "agreement": "The methods agree on the sign. They span 0.012, or 5% of their mean size.", "lowest_site_near_the_fault": {"height_ang": -4.71, "segregation_energy_eV": {"r2SCAN": -0.003, "HSE06": -0.004, "PBEsol": -0.003}}, "sites": [{"height_ang": 0.31, "segregation_energy_eV": {"r2SCAN": 0.268, "HSE06": 0.261, "PBEsol": 0.256}, "r2SCAN": {"without_the_guest": {"stacking": "hexagonal", "neighbours_ang": "4 N at 1.887"}, "neighbours_ang": "1 N at 2.149, 3 N at 2.161", "move_off_the_site_ang": 0.04, "bader_charge_e": 1.1, "gap_on_a_mesh_that_misses_the_band_edges_eV": 4.16}}, {"height_ang": -2.19, "segregation_energy_eV": {"r2SCAN": 0.098, "HSE06": 0.095, "PBEsol": 0.091}, "r2SCAN": {"without_the_guest": {"stacking": "hexagonal", "neighbours_ang": "1 N at 1.884, 3 N at 1.890"}, "neighbours_ang": "3 N at 2.159, 1 N at 2.167", "move_off_the_site_ang": 0.01, "bader_charge_e": 1.1, "gap_on_a_mesh_that_misses_the_band_edges_eV": 4.24}}, {"height_ang": 2.81, "segregation_energy_eV": {"r2SCAN": 0.17}, "r2SCAN": {"without_the_guest": {"stacking": "cubic", "neighbours_ang": "3 N at 1.887, 1 N at 1.895"}, "neighbours_ang": "1 N at 2.156, 3 N at 2.161", "move_off_the_site_ang": 0.05, "bader_charge_e": 1.1, "gap_on_a_mesh_that_misses_the_band_edges_eV": 4.07}}, {"height_ang": -4.71, "segregation_energy_eV": {"r2SCAN": -0.003, "HSE06": -0.004, "PBEsol": -0.003}, "r2SCAN": {"without_the_guest": {"stacking": "cubic", "neighbours_ang": "4 N at 1.891"}, "neighbours_ang": "3 N at 2.159, 1 N at 2.174", "move_off_the_site_ang": 0.0, "bader_charge_e": 1.1, "gap_on_a_mesh_that_misses_the_band_edges_eV": 4.22}}, {"height_ang": -12.28, "segregation_energy_eV": {"r2SCAN": -0.001}, "r2SCAN": {"without_the_guest": {"stacking": "cubic", "neighbours_ang": "4 N at 1.891"}, "neighbours_ang": "3 N at 2.160, 1 N at 2.171", "move_off_the_site_ang": 0.0, "bader_charge_e": 1.1, "gap_on_a_mesh_that_misses_the_band_edges_eV": 4.18}}, {"height_ang": 12.9, "role": "the reference", "stands_at_eV": 0.0, "r2SCAN": {"without_the_guest": {"stacking": "cubic", "neighbours_ang": "4 N at 1.891"}, "neighbours_ang": "3 N at 2.160, 1 N at 2.170", "move_off_the_site_ang": 0.0, "bader_charge_e": 1.1, "gap_on_a_mesh_that_misses_the_band_edges_eV": 4.13}}], "change_in_the_fault's_energy_for_each_percent_of_those_sites_mJ_per_m2": {"about": "It's an estimate for dilute guests spread at random, with no segregation. One part sums the energies on the 4 atomic planes of Al nearest the fault, and is uncertain by about 0.4, from the reference alone. The other is from the fault's own stress, as each per cent changes the lattice by +0.178%, taken as alike along all axes.", "r2SCAN": 6.8, "its_parts": {"from_the_sites": 10.3, "from_the_lattice": -3.5}}, "relaxation_volume_at_the_reference_from_the_cell's_pressure_r2SCAN_ang3": 11.1, "clean_fault_r2SCAN": {"energy_mJ_per_m2": -166, "expansion_along_the_normal_ang": -0.045, "volume_for_each_site_ang3": 10.4}, "perfect_crystal_r2SCAN": {"space_group": "F-43m (216)", "unstrained_cell_to_which_the_indices_refer": {"a_ang": 4.368, "b_ang": 4.368, "c_ang": 4.368, "alpha": 90.0, "beta": 90.0, "gamma": 90.0}, "bulk_modulus_at_fixed_shape_and_sites_GPa": 212, "unstrained_gap_on_its_own_denser_mesh_eV": 3.94}, "structures_r2SCAN": {"about": "The atoms are those nearest the guest, in Å from it, with z along the fault's normal.", "cell_ang": [[9.265, -5.349, 0.0], [0.0, 10.698, 0.0], [0.0, 0.0, 27.693]], "at_a_height_of_0.31_ang": ["Tl 0.000 0.000 0.000", "N 0.000 0.000 2.149", "N -1.756 -1.013 -0.749", "N 0.000 2.027 -0.748", "N 1.756 -1.014 -0.749", "Al -1.577 -0.910 2.545", "Al 0.000 1.822 2.545", "Al 1.578 -0.910 2.545", "Al 1.562 2.726 -0.038", "Al 3.141 -0.010 -0.038", "Al -1.580 -2.715 -0.038", "Al 1.579 -2.716 -0.038", "Al -3.142 -0.010 -0.038", "Al -1.562 2.726 -0.038", "N -0.001 0.000 -3.160", "Al 1.576 -0.910 -2.592", "Al -1.577 -0.910 -2.592", "Al -0.001 1.820 -2.592"], "at_the_reference": ["Tl 0.000 0.000 0.000", "N 0.000 -2.035 -0.723", "N 1.763 1.017 -0.723", "N -1.763 1.017 -0.723", "N 0.000 -0.001 2.170", "Al 1.578 2.721 -0.003", "Al 3.146 0.005 -0.003", "Al -1.568 -2.728 -0.004", "Al -3.146 0.005 -0.003", "Al -1.578 2.722 -0.003", "Al 1.568 -2.728 -0.003", "Al -1.573 -0.909 2.580", "Al 0.000 1.815 2.580", "Al 1.573 -0.909 2.580", "Al 1.579 0.911 -2.578", "Al 0.000 -1.823 -2.578", "Al -1.578 0.911 -2.578"]}, "run_times": ["r²SCAN relaxation of the perfect crystal, in VASP (2 atoms): 113 s on 16 vCPUs (Intel Xeon).", "r²SCAN relaxation of a fault, with single points of it and of the perfect crystal, in VASP (22 atoms): 637 s on 32 vCPUs (AMD EPYC).", "a search of a guest's sites and forms on the learned potential PET-MAD (264 atoms): 252 s on 16 vCPUs (AMD EPYC).", "r²SCAN runs of the wide cell without a guest, in VASP, 2 runs (264 atoms): 1,512 to 8,122 s each on 32 vCPUs (AMD EPYC).", "r²SCAN relaxation and single point of a guest at one site, in VASP, 6 runs (264 atoms): 3,700 to 7,784 s each on 32 vCPUs (AMD EPYC, Intel Xeon).", "HSE06 single points on r²SCAN's structures, in VASP, 4 runs (264 atoms): 3,486 to 4,042 s each on 32 vCPUs (AMD EPYC).", "PBEsol search for the perfect crystal's volume, in VASP (2 atoms): 26 s on 16 vCPUs (AMD EPYC).", "PBEsol single points on r²SCAN's structures, in VASP, 4 runs (264 atoms): 467 to 960 s each on 32 vCPUs (AMD EPYC)."]}